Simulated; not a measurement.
{"reaction": "Mo(CH2CHCHCH2)2 + H2O → MoH(CH2CHCHCH2)2(OH)", "what": "Oxidative addition in the gas: the metal inserts into the O–H bond of H2O.", "abbreviations": {"CH2CHCHCH2": "butadiene"}, "about": "One reaction of two uncharged molecules in the gas. The first is a precursor for atomic layer or chemical vapour deposition, a fragment of one or the product of its earlier exchanges, and the other a co-reactant, etchant, by-product or radical that it may meet. Such reactions run where doses overlap, and are only analogues of those on a surface. The reaction was listed by rule, so the same pair may react faster in another way, and its molecules may never have been made. Each is taken as a monomer, though some, such as BH3 and many of Al's, dimerise. Formulas show which atoms are joined, and no multiple bonds.", "method": {"program": "PySCF 2.15.1, in Gaussian basis sets with density fitting. Elements beyond Kr have scalar-relativistic core potentials, and lighter ones no relativity.", "search": "The learned potential OrbMol-v2 searched each molecule's shapes, conformers and spins. It sought the path from random guesses with the bonds half made, and by drawing the free molecules together, and followed each saddle down on both sides. Isomers of one complex are taken to interconvert freely.", "structures": "The lowest few forms of each molecule and the lowest path's saddles were relaxed in ωB97X-D3(BJ), in def2-TZVP with def2-SVP on C and H. So were that path's intermediates, and the reactants' complex and the deepest one where the potential binds them by over 34 kJ/mol, in one whole spin. That functional also gave the harmonic vibrations (by finite differences), the dipoles, the Mayer bond orders and the Hirshfeld charges, whose free atoms are spherical, spin-restricted Hartree–Fock ones.", "energies": "Single points on those structures in def2-TZVPD, with no counterpoise correction. ωB97M-V is the main method, and each molecule has the spin that is lowest in it. Open shells are unrestricted, and so is a singlet saddle, pair's complex or molecule with a partly filled d shell, where ωB97X-D3(BJ) finds that lower. Those states were tested for stability only in that functional, from which the others start. The d⁰ molecules of Cr, Ru and Os were tested too, unless a doubt says otherwise, but are taken as open shells only where all four functionals prefer that by 8 kJ/mol or more, since exact exchange favours it. Other singlet molecules are restricted and untested. r²SCAN has no exact exchange, and usually puts barriers too low. Spin–orbit coupling is left out, but for the levels of free O, OH and halogen atoms, which are from separate first-order PBE0 runs in our DFT code.", "thermal_terms": "Ideal gases at 1 bar, of rigid rotors with unscaled harmonic vibrations, each in one conformer. The entropy of modes under about 100 cm⁻¹ is damped by Grimme's formula. All the methods share these terms.", "rates": "Transition-state theory from the free reactants over each saddle, with Eckart's tunnelling. That is in series with their meeting, as hard spheres 5 Å across, and with the products' parting, by detailed balance with such a meeting (or for a single product, with its falling apart at kT/h). They're forward rates, in the limit of high pressure, with any complex in a steady state. An error of 10 kJ/mol changes one eightfold at 300 °C. The shared entropies' error can be tenfold too, and isn't in the spread."}, "known_errors": ["Against measurements on small molecules, ωB97M-V missed three of our five marks. Its reaction enthalpies are off by 7 kJ/mol on average (8%) in 27 cases with no transition metal, which passed, and by 20 (24%) in 14 with one, which missed. Its 16 rates of abstraction are off threefold on average, which passed. Its 12 other rates are off twentyfold, and their changes between like cases by 106%, which missed. The worst are its only two of transition metals: Ti(NMe2)4 with NH3 is ten million times too slow, for no known reason, and Fe(CO)4 with H2, which changes spin, 20,000 times too fast. Its 20 activation energies are off by 7 kJ/mol (42%), which missed. In that order CCSD(T), which lacks that Ti case, is off by 6%, 16%, elevenfold, eightfold and 21%. Four more cases have no calculated rate. Nearly all the rates are of silanes and germanes, and none is of Mo, W, Ru, Rh or Ir, nor of an exchange between centres, a silylation, an addition to an oxo or a transfer of O.", "In 47 random cases with a rate, most of them small, a separate search from other random starts gave one over ten times higher in 1 (2%), by 300,000 times, and over ten times lower in 2.", "DFT refines only the potential's lowest saddle for a stage, unless that fails. "], "molecules": {"Mo(CH2CHCHCH2)2": {"spin": "triplet", "other_spins_over_it_kJ_mol": {"singlet": {"ωB97M-V": 16.9, "PW6B95-D3(BJ)": 13.1, "PBE0-D3(BJ)": 21.9, "r²SCAN-D4": 23.2}}, "charges_e": ["Mo +0.45"], "dipole_D": 1.31, "symmetry_number": 2}, "H2O": {"spin": "singlet", "reacting_bonds": ["O–H 0.96 Å, order 1.00"], "dipole_D": 2.05, "symmetry_number": 2}, "MoH(CH2CHCHCH2)2(OH)": {"spin": "singlet", "reacting_bonds": ["Mo–O 1.96 Å, order 1.02", "Mo–H 1.67 Å, order 0.87"], "charges_e": ["Mo +0.57"], "dipole_D": 1.57, "symmetry_number": 1}}, "the_parted_bond_in_the_product": "O–H 2.84 Å, order 0.00", "reaction_enthalpy_at_298_K_kJ_mol": {"ωB97M-V": -104.2, "PW6B95-D3(BJ)": -107.8, "PBE0-D3(BJ)": -97.1, "r²SCAN-D4": -121.3, "range": "24.2 kJ/mol, 22% of their mean size", "signs": "agree"}, "of_which_zero_point_kJ_mol": 13.9, "reaction_entropy_at_298_K_J_mol_K": -175.6, "ωB97M-V_reaction_free_energy_at_1_bar_kJ_mol": {"100 °C": -38.8, "200 °C": -21.2, "300 °C": -3.7, "400 °C": 13.6}, "paths": [{"whole_spin": "singlet", "tries": 208, "path": "The lowest found. A lower one may exist.", "stages": [{"saddle_between": "the reactants' complex and the product, by descents on the potential, whose saddle is like this one", "imaginary_mode_cm-1": "1270i", "enthalpy_over_the_free_reactants_at_298_K_kJ_mol": {"ωB97M-V": 62.3, "PW6B95-D3(BJ)": 55.2, "PBE0-D3(BJ)": 62.8, "r²SCAN-D4": 47.9, "range": "14.9 kJ/mol, 26% of their mean size", "signs": "agree"}, "of_which_zero_point_kJ_mol": 3.7, "entropy_at_298_K_J_mol_K": -169.9, "parting": ["O–H 1.36 Å, order 0.36"], "forming": ["Mo–O 2.13 Å, order 0.57", "Mo–H 1.70 Å, order 0.49"], "charge_on_the_first_reactants_atoms_e": 0.11, "structure_Å": "Mo 0.00 0.00 0.00; C -0.45 1.55 1.52; H -0.06 1.41 2.53; H -1.50 1.86 1.49; C 0.47 2.10 0.55; H 1.46 2.47 0.80; C 0.02 2.04 -0.80; H 0.68 2.33 -1.62; C -1.28 1.44 -1.01; H -1.53 1.19 -2.05; H -2.15 1.78 -0.44; C 0.65 -1.22 1.76; H -0.05 -1.09 2.60; H 1.70 -1.23 2.07; C 0.29 -2.11 0.70; H 1.03 -2.72 0.18; C -1.04 -2.05 0.22; H -1.30 -2.58 -0.70; C -1.92 -1.11 0.78; H -2.88 -0.92 0.29; H -1.90 -0.90 1.85; O 1.98 -0.33 -0.70; H 1.62 0.24 0.48; H 2.36 0.45 -1.12"}]}, {"whole_spin": "triplet", "tries": 184, "path": "The lowest found. A lower one may exist.", "stages": [{"saddle_between": "the reactants' complex and the product, by descents in DFT", "imaginary_mode_cm-1": "522i", "enthalpy_over_the_free_reactants_at_298_K_kJ_mol": {"ωB97M-V": 105.5, "PW6B95-D3(BJ)": 95.8, "PBE0-D3(BJ)": 100.5, "r²SCAN-D4": 77.0, "range": "28.5 kJ/mol, 30% of their mean size", "signs": "agree"}, "of_which_zero_point_kJ_mol": -3.3, "entropy_at_298_K_J_mol_K": -155.4, "parting": ["O–H 1.66 Å, order 0.26"], "forming": ["Mo–O 2.09 Å, order 0.63", "Mo–H 1.81 Å, order 0.58"], "charge_on_the_first_reactants_atoms_e": 0.14, "spin_on_them": 1.29, "structure_Å": "Mo 0.00 0.00 0.00; C 0.68 -1.34 -1.77; H 1.74 -1.55 -1.95; H 0.05 -2.22 -1.64; C 0.15 -0.14 -2.29; H 0.78 0.57 -2.82; C -1.15 0.26 -1.89; H -1.52 1.25 -2.18; C -1.87 -0.62 -1.00; H -1.88 -1.70 -1.20; H -2.80 -0.24 -0.57; C -0.66 -1.48 1.56; H -0.12 -2.40 1.30; H -1.72 -1.63 1.78; C 0.01 -0.44 2.26; H -0.54 0.23 2.93; C 1.30 -0.07 1.85; H 1.76 0.83 2.26; C 1.88 -0.82 0.76; H 1.86 -1.92 0.83; H 2.82 -0.44 0.34; O -0.90 1.76 0.67; H -1.39 2.22 -0.03; H 0.67 1.67 0.16"}], "lowest_complexes_found": [{"what": "the reactants' complex", "enthalpy_over_the_free_reactants_at_298_K_kJ_mol": {"ωB97M-V": -39.1, "PW6B95-D3(BJ)": -24.9, "PBE0-D3(BJ)": -26.1, "r²SCAN-D4": -28.1, "range": "14.2 kJ/mol, 48% of their mean size", "signs": "agree"}, "entropy_at_298_K_J_mol_K": -127.1, "parting": ["O–H 0.97 Å, order 0.95"], "forming": ["Mo–O 2.32 Å, order 0.28", "Mo–H 2.71 Å, order 0.00"], "charge_on_the_first_reactants_atoms_e": -0.19, "spin_on_them": 1.97}]}], "rates": {"whole_spin": "singlet", "°C": [100, 200, 300, 400], "log10_rate_constant_cm3_per_molecule_and_s": {"ωB97M-V": [-23.5, -21.7, -20.4, -19.5], "PW6B95-D3(BJ)": [-22.5, -20.9, -19.8, -18.9], "PBE0-D3(BJ)": [-23.5, -21.7, -20.5, -19.5], "r²SCAN-D4": [-21.5, -20.1, -19.1, -18.4], "range": [2.0, 1.6, 1.4, 1.1]}, "ωB97M-V_log10_chance_per_collision": [-14.2, -12.5, -11.2, -10.4], "ωB97M-V_limited_at_300_°C_by": "a saddle", "ωB97M-V_tunnelling_factor_at_the_highest_saddle": [3.3, 2.0, 1.6, 1.4]}, "doubts": ["A single product has to lose its energy in collisions, so at a reactor's low pressure the rate can be far lower, or the product may fall apart in another way.", "Some of these results are doubtful; see the notes after them."], "notes_on_the_results": {"doubts": ["The rate is the singlet path's, which the reactants in their lowest spins can reach only by a change of spin. That crossing wasn't calculated, and can make it far slower.", "The triplet path, which the reactants enter with no crossing, gives a log10 rate constant of -23.7 at 300 °C in ωB97M-V, which is what would remain if they never crossed on the way in."]}, "run_times": ["search over shapes, conformers and spins, with the learned potential OrbMol-v2, 3 runs (3 to 24 atoms): 13 to 200 s each on 4 vCPUs (AMD EPYC, Intel Xeon).", "ωB97X-D3(BJ) relaxations and vibrations, and single points in four functionals, in PySCF, 2 runs (21 to 24 atoms): 2,442 to 4,059 s each on 16 vCPUs (AMD EPYC).", "ωB97X-D3(BJ) relaxations and vibrations, and single points in four functionals, in PySCF (3 atoms): 18 s on 4 vCPUs (AMD EPYC).", "search for a reaction's path, with the learned potential OrbMol-v2, 4 runs (24 atoms): 919 to 1,673 s each on 16 vCPUs (AMD EPYC).", "ωB97X-D3(BJ) saddle search and vibrations, and single points in four functionals, in PySCF, 2 runs (24 atoms): 2,095 to 8,096 s each on 8 vCPUs (AMD EPYC).", "ωB97X-D3(BJ) relaxation of a complex, its vibrations, and single points in four functionals, in PySCF (24 atoms): 4,192 s on 8 vCPUs (AMD EPYC)."]}